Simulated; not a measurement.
{"formula": "Pd2AgSi4", "space_group": "R-3m", "property": "orbital make-up of the electronic states", "method": {"name": "r²SCAN, with Löwdin's projections of the states", "program": "our DFT code", "known_error": "In our tests on 61 crystals, our DFT code and VASP agreed within 0.05 eV on a centre and 1 point on a share nine times in ten, but another choice of orbitals often changes a share by 10 to 60% of itself, and typically moves a centre by 0.1 eV, or by 0.3 for an early metal's d and 0.7 for a metal's p."}, "notes": ["Our DFT code projects the states on free atoms' orbitals, made orthogonal by Löwdin's method, and our own script averages over energy, so counts and shares are approximate.", "A shell's centre is the mean energy of the middle 80% of its filled states, over all its element's atoms, and its marks are the means around their 10% and 90% points. Its count includes its share of the bonds, so a formally empty shell has one too.", "Energies are from the Fermi level, and states are counted down to −12 eV, or −17 for Si 3p. A shell may have gaps between its marks, so its centre is a mean and needn't be a level. Weight in a distant band can pull a mark far out, and the centre too.", "Densities of states are of both spins, and are converged to about 5%, except beside narrow peaks and in dips. Those at the Fermi level are averaged over about 0.1 eV, so beside a steep edge they take in its tail.", "The rest of the states lies in shells that aren't named, such as most elements' outer s, or in no orbital, as between the atoms. Most metals' empty p shells aren't projected on, so their neighbours' counts and shares take in part of that weight."], "values": {"filled_shells": {"Pd 4d": {"electrons_per_atom": 9.2, "centre_eV": -5.09, "lower_mark_eV": -7.3, "upper_mark_eV": -3.0}, "Ag 4d": {"electrons_per_atom": 9.7, "centre_eV": -5.15, "lower_mark_eV": -6.4, "upper_mark_eV": -3.8}, "Si 3p": {"electrons_per_atom": 2.7, "centre_eV": -3.98, "lower_mark_eV": -8.2, "upper_mark_eV": -0.8}}, "states_at_the_fermi_level_per_eV_per_atom": 0.33, "mean_states_per_eV_per_atom_in_ranges_from_the_fermi_level": {"−1.5 to 0 eV": 0.33, "−0.3 to 0 eV": 0.28, "0 to 0.3 eV": 0.28, "0 to 1.5 eV": 0.31}, "shares_at_the_fermi_level_percent": {"Si 3p": 59, "Pd 4d": 14, "Ag 4d": 4, "the rest": 23}, "states_at_the_fermi_level_per_eV_per_atom_of_its_element": {"Pd 4d": 0.16, "Ag 4d": 0.098, "Si 3p": 0.33}}, "structure": {"cell": {"a": 3.949, "c": 25.867}, "sites": [["Pd", "6c", 0, 0, 0.1034], ["Ag", "3a", 0, 0, 0], ["Si", "6c", 0, 0, 0.1977], ["Si", "6c", 0, 0, 0.3966]], "relaxed_in": "r²SCAN", "starting_structure": "a guess, made by putting other elements into a known structure and scaling its cell"}, "ground_state": {"method": "r²SCAN", "program": "our DFT code", "energy_above_hull_meV_per_atom": 223, "magnetic_order": "none"}, "notes_on_the_results": {"notes": ["Within 1.5 eV of the Fermi level the density of states, per eV and atom and averaged over about 0.1 eV, is highest (0.51) at +1.35 eV. Within 1.5 eV of the Fermi level it is lowest (0.23) at +0.95 eV."]}, "run_times": {"this_property": ["Our DFT code, r²SCAN single point with density of states (7 atoms, 11×11×11 k-mesh, 19×19×19 k-mesh for the density of states): 22 s on 16 vCPUs (AMD EPYC)."]}}